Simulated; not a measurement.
{"series": "Ordered monolayers: R = 11-aminoundecyl; bare Au(111); 5.49 molecules per nm²", "what_changes": "the head", "about": "These values are gathered from the members' own records, and the series may have further members that aren't given here. A pair of members is compared in the methods that have both. The methods disagree on it if two put it in opposite orders, each by more than any stated margin, and it's otherwise too close to tell if one is within that margin. Signs are counted likewise. A percentage is null where the mean size is within the margin. Agreement between methods doesn't show that they're right.", "quantities": [{"quantity": "the energy of the equation, per molecule, in eV", "methods_and_checks": ["Plane-wave PAW DFT in VASP 6.6.1, at 0 K with no vibrations. rev-vdW-DF2 relaxed the structures, and r²SCAN+rVV10, optB88-vdW and BEEF-vdW are single points on those. These calculations missed our marks against measured monolayers, as their changes of work function are off by 69 to 87%, mostly too negative, and their energies are unchecked. A second, harder search of 55 random layers found a packing over 0.1 eV lower for 3 of them, by up to 0.3 eV (16%). It moved their changes of work function, which depend strongly on the packing, by about 0.14 eV (12%) on average, and by up to 1.6 eV."], "members": [{"member": "R–COOH → RCOO* + ½ H₂", "rev-vdW-DF2": -0.8, "r²SCAN+rVV10": -0.95, "optB88-vdW": -1.3, "BEEF-vdW": -0.02}, {"member": "R–SH → RS* + ½ H₂", "rev-vdW-DF2": -1.4, "r²SCAN+rVV10": -1.49, "optB88-vdW": -1.79, "BEEF-vdW": -0.55}], "agreement": {"margin": 0.1, "all methods": {"on_each_member's_sign": {"agree": 1, "disagree": 0, "too_close_to_tell": 1}, "on_each_pair's_order": {"agree": 1, "disagree": 0}}, "r²SCAN+rVV10 against rev-vdW-DF2": {"on_each_member's_sign": {"agree": 2, "disagree": 0}, "on_each_pair's_order": {"agree": 1, "disagree": 0}, "mean_difference": -0.12, "mean_absolute_difference_as_percent_of_the_mean_size": 10.9, "mean_absolute_difference_in_changes_between_members_as_percent_of_their_mean_size": 10.0}, "optB88-vdW against rev-vdW-DF2": {"on_each_member's_sign": {"agree": 2, "disagree": 0}, "on_each_pair's_order": {"agree": 1, "disagree": 0}, "mean_difference": -0.445, "mean_absolute_difference_as_percent_of_the_mean_size": 40.5, "mean_absolute_difference_in_changes_between_members_as_percent_of_their_mean_size": 18.3}, "BEEF-vdW against rev-vdW-DF2": {"on_each_member's_sign": {"agree": 1, "disagree": 0, "too_close_to_tell": 1}, "on_each_pair's_order": {"agree": 1, "disagree": 0}, "mean_difference": 0.815, "mean_absolute_difference_as_percent_of_the_mean_size": 74.1, "mean_absolute_difference_in_changes_between_members_as_percent_of_their_mean_size": 11.7}}}, {"quantity": "the change of work function, in eV", "methods_and_checks": ["Plane-wave PAW DFT in VASP 6.6.1, at 0 K with no vibrations. rev-vdW-DF2 relaxed the structures, and r²SCAN+rVV10, optB88-vdW and BEEF-vdW are single points on those. These calculations missed our marks against measured monolayers, as their changes of work function are off by 69 to 87%, mostly too negative, and their energies are unchecked. A second, harder search of 55 random layers found a packing over 0.1 eV lower for 3 of them, by up to 0.3 eV (16%). It moved their changes of work function, which depend strongly on the packing, by about 0.14 eV (12%) on average, and by up to 1.6 eV."], "members": [{"member": "R–COOH → RCOO* + ½ H₂", "rev-vdW-DF2": -1.52, "r²SCAN+rVV10": -1.37, "optB88-vdW": -1.45, "BEEF-vdW": -1.22}, {"member": "R–SH → RS* + ½ H₂", "rev-vdW-DF2": -0.75, "r²SCAN+rVV10": -0.62, "optB88-vdW": -0.68, "BEEF-vdW": -0.49}], "agreement": {"margin": 0.3, "all methods": {"on_each_member's_sign": {"agree": 2, "disagree": 0}, "on_each_pair's_order": {"agree": 1, "disagree": 0}}, "r²SCAN+rVV10 against rev-vdW-DF2": {"on_each_member's_sign": {"agree": 2, "disagree": 0}, "on_each_pair's_order": {"agree": 1, "disagree": 0}, "mean_difference": 0.14, "mean_absolute_difference_as_percent_of_the_mean_size": 12.3, "mean_absolute_difference_in_changes_between_members_as_percent_of_their_mean_size": 2.6}, "optB88-vdW against rev-vdW-DF2": {"on_each_member's_sign": {"agree": 2, "disagree": 0}, "on_each_pair's_order": {"agree": 1, "disagree": 0}, "mean_difference": 0.07, "mean_absolute_difference_as_percent_of_the_mean_size": 6.2, "mean_absolute_difference_in_changes_between_members_as_percent_of_their_mean_size": 0.0}, "BEEF-vdW against rev-vdW-DF2": {"on_each_member's_sign": {"agree": 2, "disagree": 0}, "on_each_pair's_order": {"agree": 1, "disagree": 0}, "mean_difference": 0.28, "mean_absolute_difference_as_percent_of_the_mean_size": 24.7, "mean_absolute_difference_in_changes_between_members_as_percent_of_their_mean_size": 5.2}}}]}